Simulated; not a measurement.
{"formula": "LaY3V4O16", "space_group": "C222", "property": "lattice thermal conductivity", "of": {"temperature_K": 300}, "method": {"name": "the phonons' Boltzmann equation with three-phonon, four-phonon and isotope scattering, and wave-like tunnelling between branches, on forces from r²SCAN", "program": "The DFT code, phono3py 4.13 and FourPhonon 1.3, with our own scripts for the force constants", "known_error": "In our test of r²SCAN near 300 K on 44 crystals that are bonded in three dimensions, it lay typically 13% above single crystals' measured values and 50% above polycrystals', and one in ten was off by a factor of 2."}, "notes": ["La and Y are ordered here on sites with like surroundings, over which a real sample may mix them at random. The conductivity is the ordered model's. Scattering by disorder is left out, so the disordered alloy's may be several times lower, above all where it mixes unlike masses.", "The conductivity is a mean over directions, for the perfect lattice as it is at 0 K, whether or not that survives to this temperature.", "The force constants were fitted to the forces in 70 randomly displaced supercells, with Born charges found by perturbation theory with r²SCAN.", "The strongest bonds set the cubic forces' share, which says little of a loosely held atom.", "The carriers' medians are weighted by the heat that each mode carries, and that of the free path needn't be the product of the other two. These medians follow whichever modes still carry the heat, so more scattering can raise them.", "Branches are counted from the lowest at each wavevector.", "The phonons' mesh has 350 wavevectors, and a listed mode's share of the heat is that of all its equivalent wavevectors together. The modes nearest Γ also stand for the longer waves that the mesh misses, so their shares, and those of the lowest frequencies, depend on the mesh.", "Tunnelling between branches is in the conductivity, and is left out of the shares of the heat and of the medians.", "An element's sites are numbered in the order in which the structure lists them.", "Wavevectors q are in the reciprocal axes of the conventional cell. After ≡ comes the shortest equivalent one.", "The remaining notes are on the crystal's structure and ground state.", "In our tests on thirteen oxides of pentavalent V, the gap in r²SCAN was from 13% narrower than the measured one to 30% wider, and more often wider."], "structure": {"cell": {"a": 6.353, "b": 10.169, "c": 10.232}, "sites": [["La", "2a", 0, 0, 0], ["Y", "2c", 0.5, 0, 0.5], ["Y", "4k", 0.25, 0.25, 0.2549], ["V", "2b", 0, 0.5, 0], ["V", "2d", 0, 0, 0.5], ["V", "4k", 0.25, 0.25, 0.7403], ["O", "8l", 0.0745, 0.1621, 0.831], ["O", "8l", 0.0768, 0.3428, 0.6518], ["O", "8l", 0.1656, 0.4064, 0.0931], ["O", "8l", 0.1719, 0.0914, 0.4089]], "relaxed_in": "r²SCAN", "starting_structure": "a guess, made by putting other elements into another crystal's structure, and relaxing or resizing it with learned potentials"}, "values": {"conductivity_W_per_m_K": 5.8, "conductivity_by_axis_W_per_m_K": {"a": 7.1, "b": 5.1, "c": 5.2}, "isotopically_pure_conductivity_W_per_m_K": 5.8, "conductivity_in_100_nm_grains_W_per_m_K": 4.3, "conductivity_by_axis_within_one_100_nm_grain_W_per_m_K": {"a": 5.5, "b": 3.7, "c": 3.7}, "frequency_below_which_heat_is_carried_in_100_nm_grains_cm-1": {"50%": 76, "90%": 200}, "percent_of_heat_by_the_lowest_three_branches_in_100_nm_grains": 63, "lattice_thermal_diffusivity_mm2_per_s": 2.6, "isochoric_heat_capacity_MJ_per_m3_K": 2.24, "heat_carriers": {"median_free_path_nm": 29, "median_speed_km_per_s": 3.5, "median_lifetime_ps": 7.3, "percent_of_heat_capacity_that_carries_half_the_heat": 1.2}, "frequency_below_which_heat_is_carried_cm-1": {"50%": 68, "90%": 180}, "percent_of_heat_by_frequency_cm-1": {"0 to 50": 31, "50 to 100": 46, "100 to 150": 9, "150 to 200": 7, "200 to 250": 1, "250 to 300": 1, "300 to 350": 2, "over 350": 4}, "percent_of_heat_by_branch": {"1": 28, "2": 24, "3": 21, "4": 5, "5": 2, "6": 2, "7 to 72": 19}, "modes_that_carry_the_most_heat": [{"branch": 3, "at": "q = (1/7, 1/5, 0)", "equivalent_wavevectors": 4, "frequency_cm-1": 71, "speed_km_per_s": 7.4, "lifetime_ps": 11, "percent_of_heat": 2.6}, {"branch": 3, "at": "q = (1/7, 1/5, 1/5)", "equivalent_wavevectors": 8, "frequency_cm-1": 82, "speed_km_per_s": 6.2, "lifetime_ps": 7.4, "percent_of_heat": 2.2}, {"branch": 3, "at": "q = (1/7, 0, 1/5)", "equivalent_wavevectors": 4, "frequency_cm-1": 71, "speed_km_per_s": 7.4, "lifetime_ps": 8.6, "percent_of_heat": 2.1}, {"branch": 3, "at": "q = (1/7, 0, 0)", "equivalent_wavevectors": 2, "frequency_cm-1": 63, "speed_km_per_s": 8.2, "lifetime_ps": 11, "percent_of_heat": 2.0}, {"branch": 3, "at": "q = (0, 1/5, 0)", "equivalent_wavevectors": 2, "frequency_cm-1": 39, "speed_km_per_s": 5.8, "lifetime_ps": 24, "percent_of_heat": 1.9}, {"branch": 1, "at": "q = (1/7, 1/5, 1/5)", "equivalent_wavevectors": 8, "frequency_cm-1": 28, "speed_km_per_s": 2.7, "lifetime_ps": 33, "percent_of_heat": 1.9}, {"branch": 3, "at": "q = (0, 0, 1/5)", "equivalent_wavevectors": 2, "frequency_cm-1": 39, "speed_km_per_s": 5.9, "lifetime_ps": 22, "percent_of_heat": 1.9}, {"branch": 1, "at": "q = (0, 0, 1/5)", "equivalent_wavevectors": 2, "frequency_cm-1": 20, "speed_km_per_s": 3.1, "lifetime_ps": 72, "percent_of_heat": 1.7}], "heat_capacity_weighted_anharmonic_linewidth_percent_of_frequency": 2.3, "cubic_forces_at_classical_thermal_displacements_percent_of_harmonic": 13, "four_phonon_percent_of_heat_carrying_phonons_scattering": 7, "tunnelling_percent_of_conductivity": 11}, "ground_state": {"method": "r²SCAN", "program": "dft", "energy_above_hull_meV_per_atom": 9, "magnetic_order": "none"}, "notes_on_the_results": {"notes": ["The conductivity would be 8% higher without four-phonon scattering, and 1% higher in the relaxation-time approximation.", "Our own correction for the longest sound waves, which phono3py's mesh samples poorly, gives 11% of the conductivity.", "The grains' walls are taken to scatter every phonon. The conductivity in grains includes 0.64 W/(m K) of tunnelling, which was calculated again with the walls' scattering added to the modes' widths. The values by axis within one grain include tunnelling.", "Tunnelling isn't calculated again for the mean values without four-phonon scattering and with one isotope of each element, but is held at 0.63 W/(m K).", "By the fitted force constants, the lowest optical mode at Γ is 84 cm⁻¹, with 86% of its kinetic energy on O (32% on O2 and 21% on O1); and the lowest mode of the waves that double the cell, at the zone-boundary point q = (1, 0, 0) ≡ (0, 1, 0), is 48 cm⁻¹, with 32% of its kinetic energy on Y (21% on Y2 and 11% on Y1), 25% on O, 22% on V (13% on V3) and 21% on La. A mode can be low because its atoms are heavy, so these shares needn't show which atom is held most loosely.", "A separate calculation of its harmonic spectrum, by frozen waves, found no imaginary mode at its own wavevectors."]}, "run_times": {"this_property": ["Drawing of randomly displaced supercells: 3 s on 4 vCPUs (AMD EPYC).", "r²SCAN single point, 68 runs: from 8 s (72 atoms, 4 k-points) to 26 s (120 atoms, 6 k-points) on 16 vCPUs, summing to 16 min.", "r²SCAN single point, 6 runs: from 20 s (72 atoms, 2 k-points) to 24 s (96 atoms, 1 k-point) on 4 vCPUs (AMD EPYC), summing to 2.1 min.", "r²SCAN DFPT permittivity and Born charges with their ground state (24 atoms, 32 k-points, further k-points of its own for the field's response): 17 s on 16 vCPUs (AMD EPYC).", "phono3py and FourPhonon, phonon Boltzmann transport with three-phonon scattering and randomly sampled four-phonon processes, after a fit of force constants to given forces (24 atoms, 350 three-phonon q-points): 7.8 min on 16 vCPUs (AMD EPYC).", "Together these used 6.5 vCPU-hours."]}}